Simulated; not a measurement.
{"material": "Pc Ag₂ZnSiS₄(010) on P6₃/mmc TlInS₂(0001)", "family": "junctions of semiconductors and insulators", "design": {"substrate": "TlInS2", "film": "Ag2ZnSiS4", "fit": 1}, "method": "One abrupt interface between two stoichiometric slabs in vacuum, at 0 K, with the film strained to the substrate. Indices are on the axes of each space group's standard setting. Each crystal was relaxed beforehand in r²SCAN+rVV10 in VASP. The learned potential PET-MAD ranked its faces and endings, and with D3 chose the arrangement, and but for magnetic metals and some other magnets set the film's thinning and inner displacements and each slab's far face, which DFT holds as they are. r²SCAN+rVV10 in our DFT code (PAW, 480 eV, dipole correction) relaxed up to 6 Å on each side of the interface, and the same atoms of each slab alone, for up to three pairs of endings. The values are those of the pair with the highest work of separation less the cost of its two cuts, which is the potential's less what the bare slabs gain in DFT. Band edges are those of the unstrained bulk crystals in HSE06, plus any spin–orbit shift from r²SCAN in VASP, lined up by the atoms' potentials in each slab's middle, and followed to the interface along any field there.", "check_against_measurements": {"summary": "The valence offsets were compared with published measurements on 103 pairs, whatever face was measured, and the conduction offsets on 40, many of them derived from measured gaps. They were 0.91 and 0.93 eV off (root mean square). Half of the valence offsets were within 0.38 eV, but 19 missed by over 1 eV, and the worst by 3.9 eV. Sorted afterwards, those with a face that is said to be made neutral by a partly filled plane, or with a warning of a field, did no better than predicting no change, and those with a gap of over 6 eV were about 1.2 eV off. The work and the dipole are unchecked. About a fifth of the library was added after this comparison: most of its magnets, ordered alloys and semimetals, every crystal of over 24 atoms, and those with Pr, Nd or a noble gas.", "properties": {"valence offset": {"bar": "missed, with a mean error in a change of 0.92 eV, against a bar of 0.35 and 1.76 for predicting no change", "least_change_taken_as_resolved": "0.95 eV"}, "conduction offset": {"bar": "missed, with a mean error in a change of 0.70 eV, against a bar of 0.35 and 1.42 for predicting no change", "least_change_taken_as_resolved": "0.95 eV"}}}, "warnings": ["Spin–orbit coupling may close or invert TlInS₂'s gap, which these edges don't allow for, so they may be out by a few tenths of an eV.", "Nothing tests how far the two crystals would react in time, or whether this interface could be grown. Other faces, endings or oxygen contents can give very different values."], "caution": "Some of these results are doubtful; see the notes after them.", "substrate": {"formula": "TlInS2", "space_group": "P6_3/mmc", "lattice_lengths_A": [3.842, 3.842, 14.867], "face": "(0001)", "cells_in_the_ending": 2, "outer_planes_before_relaxing": "Tl, S₂ at 2.3 Å", "on_the_relaxed_bare_face": "each element's outermost atom lies at a depth of 0.0 Å for Tl, 1.9 Å for S and 3.3 Å for In", "hse06_gap_eV": 0.78, "r2scan_rvv10_gap_without_spin_orbit_coupling_eV": 0.55, "spin_orbit_coupling_included": true, "bare_ionisation_energy_eV": 4.33, "bare_electron_affinity_eV": 3.54}, "film": {"formula": "Ag2ZnSiS4", "space_group": "Pc", "lattice_lengths_A": [6.402, 6.529, 10.095], "face": "(010)", "cells_in_the_ending": 1, "outer_planes_before_relaxing": "AgZnS₂, SiS at 1.0 Å, AgS at 1.3 Å", "on_the_relaxed_bare_face": "each element's outermost atom lies at a depth of 0.0 Å for S, 0.7 Å for Ag, 0.9 Å for Zn and 1.1 Å for Si", "note": "The lattice lengths are the unstrained crystal's, and the bare levels the strained film's.", "hse06_gap_eV": 2.98, "r2scan_rvv10_gap_without_spin_orbit_coupling_eV": 2.24, "spin_orbit_coupling_included": true, "bare_ionisation_energy_eV": 6.67, "bare_electron_affinity_eV": 3.69}, "fit": "1 cell of Ag₂ZnSiS₄(010) on 4 of TlInS₂(0001), with [100] along [01-10], in 51.1 Å² and 96 atoms; the film is strained by +4.0% and −2.2% in the plane and −0.7% along its normal", "values": {"valence_offset_eV": -1.19, "conduction_offset_eV": 1.0, "work_of_separation_J_per_m2": 0.33, "shortest_distance_across_A": 2.89, "interface_dipole_eV": 1.15, "alignment": "straddling (type I), with the lower conduction edge in TlInS₂ and the higher valence edge in TlInS₂"}, "standard_errors": {}, "definitions": {"valence_offset_eV": "The film's valence edge less the substrate's.", "conduction_offset_eV": "The film's conduction edge less the substrate's.", "work_of_separation_J_per_m2": "The energy to part the interface into two relaxed slabs, with the film still strained.", "shortest_distance_across_A": "The shortest distance between an atom of the substrate and one of the film.", "interface_dipole_eV": "How far joining raises the film's levels against the substrate's, from where a common vacuum level puts them."}, "search": ["the learned potential PET-MAD, with D3's dispersion, relaxed 32 placings, and has a work of separation of 0.34 J/m² for this one", "TlInS₂(0001) is made neutral by a partly filled outer plane, and ends, before relaxing and in 2 cells of its face, in Tl, S₂ at 2.3 Å", "Ag₂ZnSiS₄ ends, before relaxing and in one cell of its face, in AgZnS₂, SiS at 1.0 Å, AgS at 1.3 Å"], "other_endings": [], "bonding": "shortest distance across 2.89 Å (Zn–Tl, the film's atom first); contacts within 1.17 times their covalent radii and 0.7 Å of both atoms' shortest: Zn–Tl 2.0 per nm² at 2.89 Å, Ag–Tl 2.0 per nm² at 2.95 Å", "structure": {"cell_A": [[-5.763, -3.327, 0.0], [3.842, -6.655, 0.0], [0.0, 0.0, 56.0]], "symbols": "Tl S S In In S S Tl Tl S S In In S S Tl Tl S S In In S S Tl Tl S S In In S S Tl Tl S S In In S S Tl Tl S S In In S S Tl S Ag S Zn S Si Ag S S Ag Si S Zn S Ag S S Ag S Zn S Si Ag S S Ag Si S Zn S Ag S S Ag S Zn S Si Ag S S Ag Si S Zn S Ag S", "substrate_atoms": 48, "positions_from_the_learned_potential_A": [[-1.89, -5.52, 7.39], [1.91, -7.77, 9.37], [-3.83, -4.43, 9.33], [1.9, -3.34, 10.79], [-1.9, -3.32, 10.79], [0.02, -2.21, 12.23], [-1.94, -5.56, 12.23], [-1.92, -1.11, 14.5], [-3.84, -4.44, 14.5], [0.0, -2.22, 16.78], [-1.92, -5.55, 16.78], [-3.84, -6.65, 18.22], [-1.92, -3.33, 18.22], [-1.92, -1.11, 19.66], [-3.84, -4.44, 19.66], [0.0, -2.22, 21.94], [-1.92, -5.55, 21.94], [1.89, -7.76, 24.19], [-3.83, -4.41, 24.16], [1.91, -3.33, 25.6], [-1.92, -3.31, 25.62], [0.01, -2.21, 27.01], [-1.92, -5.54, 27.03], [-3.94, -4.57, 28.98], [0.03, -8.85, 7.39], [-0.02, -4.44, 9.37], [-1.91, -7.75, 9.33], [3.82, -6.66, 10.79], [0.02, -6.64, 10.79], [1.94, -5.53, 12.23], [-0.02, -8.88, 12.23], [0.0, -4.44, 14.5], [-1.92, -7.76, 14.5], [1.92, -5.55, 16.78], [0.0, -8.87, 16.78], [0.0, 0.0, 18.22], [0.0, -6.65, 18.22], [0.0, -4.44, 19.66], [-1.92, -7.76, 19.66], [1.92, -5.55, 21.94], [0.0, -8.87, 21.94], [-0.01, -4.44, 24.16], [-1.91, -7.76, 24.15], [3.83, -6.65, 25.63], [0.0, -6.65, 25.62], [1.94, -5.52, 27.03], [-0.04, -8.87, 27.1], [-2.04, -7.75, 28.96], [-1.71, -7.6, 48.61], [2.11, -5.55, 47.88], [-3.76, -4.77, 48.41], [0.13, -2.46, 47.67], [-0.27, -4.7, 47.78], [-2.12, -5.85, 47.56], [-4.02, -2.48, 47.26], [-1.72, -1.28, 47.07], [-2.68, -6.15, 45.48], [0.87, -4.15, 45.46], [-1.2, -0.79, 45.05], [-1.32, -9.63, 44.96], [-1.19, -7.41, 44.26], [0.98, -6.42, 44.21], [-2.96, -3.99, 44.18], [-0.83, -2.67, 44.09], [-1.78, -7.65, 42.0], [1.86, -5.67, 41.9], [-3.79, -4.78, 41.86], [-0.18, -2.44, 41.84], [-0.33, -4.64, 41.09], [-2.13, -5.8, 40.99], [-3.92, -2.49, 40.74], [-1.71, -1.21, 40.63], [-2.68, -6.2, 38.97], [0.88, -4.16, 38.87], [-1.16, -0.81, 38.61], [-5.13, -2.98, 38.52], [-1.14, -7.44, 37.76], [1.01, -6.45, 37.73], [-2.95, -4.01, 37.7], [-0.82, -2.66, 37.6], [-1.78, -7.65, 35.51], [1.83, -5.61, 35.44], [-3.81, -4.76, 35.38], [-0.22, -2.43, 35.36], [-0.35, -4.62, 34.57], [-2.14, -5.78, 34.55], [-3.88, -2.46, 34.21], [-1.71, -1.14, 34.14], [-2.68, -6.26, 32.52], [0.8, -4.14, 32.27], [-1.16, -0.85, 32.08], [-5.07, -3.03, 31.97], [-0.85, -7.43, 31.82], [1.07, -6.43, 31.15], [-2.67, -3.91, 31.63], [-0.74, -2.57, 30.96]], "relaxed_positions_A": [[-1.89, -5.52, 7.39], [1.91, -7.77, 9.37], [-3.83, -4.43, 9.33], [1.9, -3.34, 10.79], [-1.9, -3.32, 10.79], [0.02, -2.21, 12.23], [-1.94, -5.56, 12.23], [-1.92, -1.11, 14.5], [-3.84, -4.44, 14.5], [0.0, -2.22, 16.78], [-1.92, -5.55, 16.78], [-3.84, -6.65, 18.22], [-1.92, -3.33, 18.22], [-1.92, -1.11, 19.66], [-3.84, -4.44, 19.66], [0.0, -2.22, 21.94], [-1.92, -5.55, 21.94], [1.91, -7.76, 24.24], [-3.81, -4.41, 24.21], [1.93, -3.32, 25.63], [-1.9, -3.31, 25.65], [0.03, -2.21, 27.05], [-1.89, -5.55, 27.09], [-3.94, -4.58, 29.01], [0.03, -8.85, 7.39], [-0.02, -4.44, 9.37], [-1.91, -7.75, 9.33], [3.82, -6.66, 10.79], [0.02, -6.64, 10.79], [1.94, -5.53, 12.23], [-0.02, -8.88, 12.23], [0.0, -4.44, 14.5], [-1.92, -7.76, 14.5], [1.92, -5.55, 16.78], [0.0, -8.87, 16.78], [0.0, 0.0, 18.22], [0.0, -6.65, 18.22], [0.0, -4.44, 19.66], [-1.92, -7.76, 19.66], [1.92, -5.55, 21.94], [0.0, -8.87, 21.94], [0.0, -4.45, 24.21], [-1.9, -7.76, 24.19], [3.85, -6.65, 25.67], [0.01, -6.66, 25.65], [1.98, -5.5, 27.1], [-0.02, -8.87, 27.16], [-2.02, -7.75, 28.94], [-1.72, -7.6, 48.61], [2.11, -5.55, 47.88], [-3.76, -4.76, 48.41], [0.13, -2.45, 47.67], [-0.28, -4.69, 47.78], [-2.13, -5.85, 47.56], [-4.03, -2.48, 47.26], [-1.73, -1.27, 47.07], [-2.69, -6.15, 45.48], [0.86, -4.15, 45.46], [-1.2, -0.79, 45.05], [-1.32, -9.63, 44.96], [-1.2, -7.41, 44.25], [0.97, -6.41, 44.21], [-2.97, -3.98, 44.18], [-0.83, -2.66, 44.08], [-1.78, -7.65, 42.0], [1.85, -5.67, 41.9], [-3.8, -4.78, 41.86], [-0.19, -2.44, 41.84], [-0.34, -4.64, 41.08], [-2.13, -5.79, 40.99], [-3.92, -2.49, 40.73], [-1.72, -1.21, 40.63], [-2.68, -6.2, 38.97], [0.88, -4.16, 38.86], [-1.17, -0.8, 38.6], [-5.14, -2.98, 38.51], [-1.15, -7.43, 37.76], [1.01, -6.44, 37.73], [-2.95, -4.01, 37.69], [-0.82, -2.66, 37.6], [-1.81, -7.65, 35.53], [1.83, -5.64, 35.42], [-3.81, -4.76, 35.39], [-0.21, -2.43, 35.34], [-0.34, -4.64, 34.57], [-2.15, -5.79, 34.53], [-3.9, -2.46, 34.26], [-1.73, -1.17, 34.14], [-2.7, -6.25, 32.51], [0.79, -4.15, 32.25], [-1.19, -0.85, 32.07], [-5.1, -3.02, 32.05], [-0.95, -7.44, 31.61], [1.06, -6.42, 31.13], [-2.72, -3.89, 31.61], [-0.76, -2.58, 30.97]], "largest_force_eV_per_A": 0.063}, "notes_on_the_results": {"warnings": ["TlInS₂'s bare levels, and so the dipole, are those of its partly filled plane, and may be far from a real surface's. So may the line-up, where the crystals hardly bond."]}, "run_times": ["structure search with the learned potential PET-MAD and D3 (96 atoms): 175 s on 16 vCPUs (AMD EPYC).", "r²SCAN+rVV10 potentials and edges of a bulk crystal in our DFT code, 2 runs (8 to 16 atoms): 5 to 14 s each on 16 vCPUs (AMD EPYC).", "HSE06 band edges of a bulk crystal in our DFT code, 2 runs (8 to 16 atoms): 9 to 12 s each on 16 vCPUs (AMD EPYC).", "r²SCAN+rVV10 relaxation of a slab in our DFT code, 3 runs (48 to 96 atoms): 42 to 450 s each on 16 vCPUs (AMD EPYC, Intel Xeon).", "r²SCAN+rVV10 single point of a slab in our DFT code, 3 runs (48 to 96 atoms): 32 to 242 s each on 16 vCPUs (AMD EPYC, Intel Xeon)."]}